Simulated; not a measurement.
{"material": "R-3 ZnTiO₃(0001) on Pnma ThS₂(001)", "family": "junctions of semiconductors and insulators", "design": {"substrate": "ThS2", "film": "ZnTiO3", "fit": 1}, "method": "One abrupt interface between two stoichiometric slabs in vacuum, at 0 K, with the film strained to the substrate. Indices are on the axes of each space group's standard setting. Each crystal was relaxed beforehand in r²SCAN+rVV10 in VASP. The learned potential PET-MAD ranked its faces and endings, and with D3 chose the arrangement, and but for magnetic metals and some other magnets set the film's thinning and inner displacements and each slab's far face, which DFT holds as they are. r²SCAN+rVV10 in our DFT code (PAW, 480 eV, dipole correction) relaxed up to 6 Å on each side of the interface, and the same atoms of each slab alone, for up to three pairs of endings. The values are those of the pair with the highest work of separation less the cost of its two cuts, which is the potential's less what the bare slabs gain in DFT. Band edges are those of the unstrained bulk crystals in HSE06, plus any spin–orbit shift from r²SCAN in VASP, lined up by the atoms' potentials in each slab's middle, and followed to the interface along any field there.", "check_against_measurements": {"summary": "The valence offsets were compared with published measurements on 103 pairs, whatever face was measured, and the conduction offsets on 40, many of them derived from measured gaps. They were 0.91 and 0.93 eV off (root mean square). Half of the valence offsets were within 0.38 eV, but 19 missed by over 1 eV, and the worst by 3.9 eV. Sorted afterwards, those with a face that is said to be made neutral by a partly filled plane, or with a warning of a field, did no better than predicting no change, and those with a gap of over 6 eV were about 1.2 eV off. The work and the dipole are unchecked. About a fifth of the library was added after this comparison: most of its magnets, ordered alloys and semimetals, every crystal of over 24 atoms, and those with Pr, Nd or a noble gas.", "properties": {"valence offset": {"bar": "missed, with a mean error in a change of 0.92 eV, against a bar of 0.35 and 1.76 for predicting no change", "least_change_taken_as_resolved": "0.95 eV"}, "conduction offset": {"bar": "missed, with a mean error in a change of 0.70 eV, against a bar of 0.35 and 1.42 for predicting no change", "least_change_taken_as_resolved": "0.95 eV"}}}, "known_limit": "Our DFT code often warns that a k-mesh, which is shifted off Γ, lacks the crystal's symmetry. For 107 bulk crystals with that warning, the HSE06 gaps were within 0.1 eV of VASP's. Its effect on the slabs is untested.", "warnings": ["Nothing tests how far the two crystals would react in time, or whether this interface could be grown. Other faces, endings or oxygen contents can give very different values."], "caution": "Some of these results are doubtful; see the notes after them.", "substrate": {"formula": "ThS2", "space_group": "Pnma", "lattice_lengths_A": [7.269, 4.285, 8.624], "face": "(001)", "cells_in_the_ending": 1, "outer_planes_before_relaxing": "S, Th at 0.4 Å, S at 0.8 Å, S at 2.0 Å", "on_the_relaxed_bare_face": "each element's outermost atom lies at a depth of 0.0 Å for S and 0.8 Å for Th", "hse06_gap_eV": 1.65, "r2scan_rvv10_gap_without_spin_orbit_coupling_eV": 1.3, "spin_orbit_coupling_included": true, "bare_ionisation_energy_eV": 5.46, "bare_electron_affinity_eV": 3.81}, "film": {"formula": "ZnTiO3", "space_group": "R-3", "lattice_lengths_A": [5.069, 5.069, 13.822], "face": "(0001)", "cells_in_the_ending": 1, "outer_planes_before_relaxing": "Zn, O₃ at 0.8 Å, Ti at 1.6 Å, Ti at 2.2 Å", "on_the_relaxed_bare_face": "each element's outermost atom lies at a depth of 0.0 Å for Zn, 0.3 Å for O and 1.2 Å for Ti", "note": "The lattice lengths are the unstrained crystal's, and the bare levels the strained film's.", "hse06_gap_eV": 4.76, "r2scan_rvv10_gap_without_spin_orbit_coupling_eV": 3.45, "spin_orbit_coupling_included": true, "bare_ionisation_energy_eV": 7.0, "bare_electron_affinity_eV": 2.23}, "fit": "3 cells of ZnTiO₃(0001) on 2 of ThS₂(001), with [10-10] along [1-10], in 62.3 Å² and 192 atoms; the film is strained by −2.4% and −4.4% in the plane and +3.2% along its normal", "values": {"valence_offset_eV": -2.7, "conduction_offset_eV": 0.41, "work_of_separation_J_per_m2": 1.39, "shortest_distance_across_A": 2.31, "interface_dipole_eV": -1.16, "alignment": "straddling (type I), with the lower conduction edge in ThS₂ and the higher valence edge in ThS₂"}, "standard_errors": {}, "definitions": {"valence_offset_eV": "The film's valence edge less the substrate's.", "conduction_offset_eV": "The film's conduction edge less the substrate's.", "work_of_separation_J_per_m2": "The energy to part the interface into two relaxed slabs, with the film still strained.", "shortest_distance_across_A": "The shortest distance between an atom of the substrate and one of the film.", "interface_dipole_eV": "How far joining raises the film's levels against the substrate's, from where a common vacuum level puts them."}, "search": ["the learned potential PET-MAD, with D3's dispersion, relaxed 32 placings, and has a work of separation of 1.72 J/m² for this one", "ThS₂ ends, before relaxing and in one cell of its face, in S, Th at 0.4 Å, S at 0.8 Å, S at 2.0 Å", "ZnTiO₃ ends, before relaxing and in one cell of its face, in Zn, O₃ at 0.8 Å, Ti at 1.6 Å, Ti at 2.2 Å"], "other_endings": [], "bonding": "shortest distance across 2.31 Å (Zn–S, the film's atom first); contacts within 1.17 times their covalent radii and 0.7 Å of both atoms' shortest: Zn–S 9.6 per nm² at 2.31–2.46 Å, O–Th 9.6 per nm² at 2.41–2.63 Å", "structure": {"cell_A": [[4.285, 7.269, 0.0], [-4.285, 7.269, 0.0], [0.0, 0.0, 57.6]], "symbols": "S Th S S Th S S Th S S Th S S Th S S Th S S Th S S Th S S Th S S Th S S Th S S Th S S Th S S Th S S Th S S Th S S Th S S Th S S Th S S Th S S Th S S Th S S Th S S Th S Zn O O O Ti Ti O O O Zn Zn O O O Ti Ti O O O Zn Zn O O O Ti Ti O O O Zn Zn O O O Ti Ti O O O Zn Zn O O O Ti Ti O O O Zn Zn O O O Ti Ti O O O Zn Zn O O O Ti Ti O O O Zn Zn O O O Ti Ti O O O Zn Zn O O O Ti Ti O O O Zn Zn O O O Ti Ti O O O Zn Zn O O O Ti Ti O O O Zn Zn O O O Ti Ti O O O Zn", "substrate_atoms": 72, "positions_from_the_learned_potential_A": [[1.07, 3.37, 7.11], [-1.08, 9.12, 7.96], [3.21, 6.24, 7.83], [-3.22, 8.18, 9.41], [1.06, 5.43, 9.51], [-1.07, 10.75, 10.16], [3.21, 7.06, 11.59], [-3.21, 9.05, 12.04], [1.07, 4.65, 12.37], [-1.07, 9.89, 13.58], [-1.07, 12.72, 14.0], [-3.21, 7.48, 14.4], [1.07, 3.84, 15.86], [-1.07, 9.08, 16.27], [3.21, 6.25, 16.68], [-3.21, 8.29, 17.89], [1.07, 5.46, 18.31], [-1.07, 10.69, 18.72], [3.21, 7.06, 20.17], [1.07, 1.82, 20.58], [1.07, 4.65, 21.0], [-1.07, 9.89, 22.2], [-1.07, 12.72, 22.62], [-3.21, 7.48, 23.03], [1.07, 3.84, 24.48], [-1.07, 9.08, 24.89], [3.21, 6.25, 25.31], [-3.21, 8.29, 26.52], [1.05, 5.5, 27.06], [-1.07, 10.71, 27.4], [3.24, 6.99, 28.76], [1.05, 1.86, 29.12], [0.99, 4.59, 29.77], [-1.2, 10.09, 30.96], [-0.87, 13.01, 31.56], [-2.89, 7.28, 31.23], [1.07, 10.64, 7.11], [-1.08, 1.85, 7.96], [-1.07, 6.24, 7.83], [1.07, 8.18, 9.41], [1.06, 12.7, 9.51], [-1.07, 3.48, 10.16], [-1.07, 7.06, 11.59], [1.07, 9.05, 12.04], [1.07, 11.92, 12.37], [-1.07, 2.62, 13.58], [-1.07, 5.45, 14.0], [1.07, 7.48, 14.4], [1.07, 11.11, 15.86], [3.21, 9.08, 16.27], [-1.07, 6.25, 16.68], [1.07, 8.29, 17.89], [-3.21, 5.46, 18.31], [-1.07, 3.43, 18.72], [-1.07, 7.06, 20.17], [1.07, 9.09, 20.58], [1.07, 11.92, 21.0], [-1.07, 2.62, 22.2], [-1.07, 5.45, 22.62], [1.07, 7.48, 23.03], [1.07, 11.11, 24.48], [3.21, 9.08, 24.89], [-1.07, 6.25, 25.31], [1.07, 8.29, 26.52], [-3.21, 5.52, 27.06], [-1.1, 3.42, 27.38], [-1.05, 7.04, 28.61], [1.05, 9.15, 29.08], [1.1, 11.85, 29.8], [-1.1, 2.33, 30.92], [-1.12, 5.07, 31.69], [0.94, 7.23, 31.15], [-2.33, 5.71, 50.49], [3.57, 7.32, 50.16], [0.39, 2.37, 50.17], [-2.39, 7.53, 50.16], [-0.91, 8.16, 49.28], [-3.75, 8.16, 48.81], [0.4, 8.97, 47.9], [-0.83, 6.65, 47.9], [-2.27, 8.86, 47.92], [-2.33, 5.75, 46.96], [-0.87, 8.15, 46.34], [0.71, 2.51, 45.41], [-2.39, 7.24, 45.42], [3.34, 7.48, 45.41], [-3.74, 8.16, 44.55], [-2.29, 5.74, 44.01], [-2.46, 8.97, 43.15], [-3.65, 6.66, 43.15], [-0.8, 1.57, 43.16], [-0.88, 8.17, 42.23], [-3.72, 8.15, 41.58], [-2.15, 7.35, 40.66], [-0.96, 9.66, 40.66], [0.48, 7.48, 40.66], [-2.31, 5.73, 39.8], [-0.86, 8.17, 39.26], [-1.03, 6.55, 38.4], [-2.22, 9.08, 38.4], [0.63, 8.84, 38.4], [-3.73, 8.17, 37.52], [-2.27, 5.69, 36.85], [3.57, 7.32, 35.96], [0.49, 2.41, 35.91], [-2.34, 7.46, 35.96], [-0.87, 8.23, 35.14], [-3.71, 8.05, 34.58], [0.41, 8.99, 33.73], [-0.78, 6.61, 33.62], [-2.2, 8.84, 33.81], [-0.92, 8.19, 32.26], [-2.33, 10.56, 50.49], [-0.71, 4.9, 50.16], [0.39, 7.22, 50.17], [1.89, 5.1, 50.16], [3.37, 5.73, 49.28], [0.54, 5.74, 48.81], [0.4, 13.81, 47.9], [-0.83, 11.49, 47.9], [2.02, 6.44, 47.92], [1.96, 3.32, 46.96], [-0.87, 13.0, 46.34], [0.71, 7.35, 45.41], [1.9, 4.81, 45.42], [-0.95, 5.06, 45.41], [0.54, 5.73, 44.55], [-2.29, 10.59, 44.01], [1.83, 6.55, 43.15], [0.64, 4.24, 43.15], [-0.8, 6.42, 43.16], [-0.88, 13.02, 42.23], [0.56, 5.73, 41.58], [2.14, 4.93, 40.66], [3.33, 7.24, 40.66], [0.48, 12.33, 40.66], [-2.31, 10.58, 39.8], [-0.86, 13.01, 39.26], [-1.03, 11.39, 38.4], [2.06, 6.66, 38.4], [-3.66, 6.42, 38.4], [0.55, 5.75, 37.52], [-2.31, 10.58, 36.88], [-0.71, 4.94, 35.85], [0.53, 7.25, 35.92], [1.9, 5.01, 35.87], [-0.89, 13.0, 35.04], [0.57, 5.81, 34.58], [0.31, 13.78, 33.67], [-0.8, 11.52, 33.57], [2.07, 6.41, 33.64], [1.89, 3.23, 32.92], [1.95, 8.13, 50.49], [-0.71, 9.74, 50.16], [0.39, 12.07, 50.17], [1.89, 9.95, 50.16], [-0.91, 3.31, 49.28], [0.54, 10.58, 48.81], [0.4, 4.12, 47.9], [-0.83, 1.8, 47.9], [-2.27, 4.01, 47.92], [1.96, 8.17, 46.96], [-0.87, 3.31, 46.34], [0.71, 12.2, 45.41], [1.9, 9.66, 45.42], [-0.95, 9.91, 45.41], [0.54, 10.58, 44.55], [1.99, 8.17, 44.01], [1.83, 11.39, 43.15], [0.64, 9.08, 43.15], [-0.8, 11.27, 43.16], [-0.88, 3.32, 42.23], [0.56, 10.58, 41.58], [2.14, 9.78, 40.66], [-0.96, 4.81, 40.66], [0.48, 2.64, 40.66], [1.97, 8.16, 39.8], [-0.86, 3.32, 39.26], [3.26, 8.97, 38.4], [-2.22, 4.24, 38.4], [0.63, 4.0, 38.4], [0.55, 10.6, 37.5], [2.02, 8.2, 36.86], [-0.7, 9.82, 35.96], [0.5, 12.08, 35.88], [1.95, 9.93, 35.84], [-0.83, 3.28, 34.98], [0.64, 10.67, 34.48], [0.37, 4.23, 33.45], [-0.74, 1.77, 33.77], [-2.25, 4.01, 33.51], [2.04, 8.43, 32.78]], "relaxed_positions_A": [[1.07, 3.37, 7.11], [-1.08, 9.12, 7.96], [3.21, 6.24, 7.83], [-3.22, 8.18, 9.41], [1.06, 5.43, 9.51], [-1.07, 10.75, 10.16], [3.21, 7.06, 11.59], [-3.21, 9.05, 12.04], [1.07, 4.65, 12.37], [-1.07, 9.89, 13.58], [-1.07, 12.72, 14.0], [-3.21, 7.48, 14.4], [1.07, 3.84, 15.86], [-1.07, 9.08, 16.27], [3.21, 6.25, 16.68], [-3.21, 8.29, 17.89], [1.07, 5.46, 18.31], [-1.07, 10.69, 18.72], [3.21, 7.06, 20.17], [1.07, 1.82, 20.58], [1.07, 4.65, 21.0], [-1.07, 9.89, 22.2], [-1.07, 12.72, 22.62], [-3.21, 7.48, 23.03], [1.07, 3.84, 24.48], [-1.07, 9.08, 24.89], [3.21, 6.25, 25.31], [-3.21, 8.29, 26.52], [1.05, 5.48, 27.02], [-1.07, 10.69, 27.41], [3.25, 6.98, 28.78], [1.05, 1.83, 29.13], [1.02, 4.57, 29.78], [-1.18, 10.09, 30.99], [-0.89, 13.01, 31.52], [-2.88, 7.27, 31.26], [1.07, 10.64, 7.11], [-1.08, 1.85, 7.96], [-1.07, 6.24, 7.83], [1.07, 8.18, 9.41], [1.06, 12.7, 9.51], [-1.07, 3.48, 10.16], [-1.07, 7.06, 11.59], [1.07, 9.05, 12.04], [1.07, 11.92, 12.37], [-1.07, 2.62, 13.58], [-1.07, 5.45, 14.0], [1.07, 7.48, 14.4], [1.07, 11.11, 15.86], [3.21, 9.08, 16.27], [-1.07, 6.25, 16.68], [1.07, 8.29, 17.89], [-3.21, 5.46, 18.31], [-1.07, 3.43, 18.72], [-1.07, 7.06, 20.17], [1.07, 9.09, 20.58], [1.07, 11.92, 21.0], [-1.07, 2.62, 22.2], [-1.07, 5.45, 22.62], [1.07, 7.48, 23.03], [1.07, 11.11, 24.48], [3.21, 9.08, 24.89], [-1.07, 6.25, 25.31], [1.07, 8.29, 26.52], [-3.2, 5.5, 27.0], [-1.1, 3.4, 27.39], [-1.05, 7.04, 28.64], [1.03, 9.13, 29.08], [1.1, 11.83, 29.78], [-1.11, 2.29, 30.95], [-1.1, 5.03, 31.65], [0.91, 7.21, 31.17], [-2.34, 5.72, 50.52], [3.56, 7.33, 50.19], [0.38, 2.38, 50.2], [-2.4, 7.53, 50.19], [-0.92, 8.16, 49.31], [-3.76, 8.17, 48.84], [0.38, 8.97, 47.93], [-0.84, 6.65, 47.93], [-2.28, 8.87, 47.94], [-2.34, 5.75, 46.99], [-0.88, 8.16, 46.37], [0.7, 2.52, 45.44], [-2.4, 7.25, 45.45], [3.33, 7.49, 45.44], [-3.75, 8.16, 44.58], [-2.3, 5.75, 44.04], [-2.47, 8.98, 43.18], [-3.66, 6.67, 43.18], [-0.81, 1.58, 43.19], [-0.89, 8.18, 42.26], [-3.74, 8.16, 41.61], [-2.16, 7.36, 40.69], [-0.97, 9.67, 40.69], [0.47, 7.49, 40.68], [-2.32, 5.74, 39.83], [-0.88, 8.17, 39.29], [-1.04, 6.55, 38.43], [-2.23, 9.09, 38.43], [0.62, 8.85, 38.43], [-3.74, 8.17, 37.53], [-2.28, 5.7, 36.84], [3.57, 7.33, 35.99], [0.47, 2.42, 35.95], [-2.36, 7.47, 35.99], [-0.88, 8.24, 35.16], [-3.72, 8.05, 34.59], [0.4, 9.01, 33.76], [-0.79, 6.62, 33.65], [-2.21, 8.85, 33.84], [-0.94, 8.18, 32.27], [-2.34, 10.56, 50.52], [-0.72, 4.91, 50.19], [0.38, 7.23, 50.2], [1.88, 5.11, 50.19], [3.36, 5.74, 49.31], [0.53, 5.75, 48.84], [0.38, 13.82, 47.93], [-0.84, 11.5, 47.93], [2.01, 6.44, 47.94], [1.95, 3.33, 46.99], [-0.88, 13.01, 46.37], [0.7, 7.36, 45.44], [1.89, 4.82, 45.45], [-0.96, 5.07, 45.44], [0.53, 5.74, 44.58], [-2.3, 10.6, 44.04], [1.82, 6.55, 43.18], [0.62, 4.25, 43.18], [-0.81, 6.43, 43.19], [-0.89, 13.02, 42.26], [0.55, 5.74, 41.61], [2.13, 4.94, 40.69], [3.32, 7.25, 40.69], [0.47, 12.34, 40.68], [-2.32, 10.59, 39.83], [-0.88, 13.02, 39.29], [-1.04, 11.4, 38.43], [2.05, 6.67, 38.43], [-3.67, 6.43, 38.43], [0.54, 5.76, 37.51], [-2.32, 10.59, 36.88], [-0.71, 4.94, 35.88], [0.51, 7.26, 35.95], [1.88, 5.03, 35.9], [-0.92, 13.01, 35.06], [0.55, 5.81, 34.57], [0.29, 13.79, 33.7], [-0.82, 11.53, 33.59], [2.06, 6.43, 33.67], [1.88, 3.23, 32.92], [1.94, 8.14, 50.52], [-0.72, 9.75, 50.19], [0.38, 12.07, 50.2], [1.88, 9.96, 50.19], [-0.92, 3.32, 49.31], [0.53, 10.59, 48.84], [0.38, 4.13, 47.93], [-0.84, 1.81, 47.93], [-2.28, 4.02, 47.94], [1.95, 8.18, 46.99], [-0.88, 3.31, 46.37], [0.7, 12.21, 45.44], [1.89, 9.67, 45.45], [-0.96, 9.91, 45.44], [0.53, 10.59, 44.58], [1.98, 8.17, 44.04], [1.82, 11.4, 43.18], [0.62, 9.09, 43.18], [-0.81, 11.27, 43.19], [-0.89, 3.33, 42.26], [0.55, 10.58, 41.61], [2.13, 9.79, 40.69], [-0.97, 4.82, 40.69], [0.47, 2.64, 40.68], [1.96, 8.16, 39.83], [-0.88, 3.33, 39.29], [3.24, 8.98, 38.43], [-2.23, 4.25, 38.43], [0.62, 4.0, 38.43], [0.53, 10.61, 37.5], [2.01, 8.21, 36.86], [-0.71, 9.82, 36.0], [0.48, 12.08, 35.9], [1.93, 9.95, 35.87], [-0.84, 3.28, 35.01], [0.63, 10.7, 34.47], [0.36, 4.23, 33.47], [-0.76, 1.77, 33.81], [-2.25, 4.02, 33.51], [2.02, 8.43, 32.8]], "largest_force_eV_per_A": 0.059}, "notes_on_the_results": {"warnings": ["In the slab of ZnTiO₃, the elements' potentials have shifted from the bulk's by amounts that differ by 0.38 eV, and their mean places its edges.", "The joined cell has rearranged, moving an atom of Zn in ZnTiO₃ by 2.8 Å, and another search could end elsewhere."]}, "run_times": ["structure search with the learned potential PET-MAD and D3 (192 atoms): 536 s on 16 vCPUs (AMD EPYC).", "r²SCAN+rVV10 potentials and edges of a bulk crystal in our DFT code, 2 runs (10 to 12 atoms): 7 to 10 s each on 16 vCPUs (AMD EPYC).", "HSE06 band edges of a bulk crystal in our DFT code, 2 runs (10 to 12 atoms): 9 to 10 s each on 16 vCPUs (AMD EPYC).", "r²SCAN+rVV10 relaxation of a slab in our DFT code, 3 runs (72 to 192 atoms): 55 to 713 s each on 16 vCPUs (Intel Xeon).", "r²SCAN+rVV10 single point of a slab in our DFT code (192 atoms): 241 s on 60 vCPUs (Intel Xeon).", "r²SCAN+rVV10 single point of a slab in our DFT code, 2 runs (72 to 120 atoms): 89 to 230 s each on 16 vCPUs (Intel Xeon)."]}